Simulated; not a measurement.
{"formula": "Ac2O2(CO3)", "space_group": "Cmcm", "property": "effective masses", "method": {"name": "r²SCAN without spin–orbit coupling or phonons, as the bare bands' conductivity masses, averaged over each edge's carriers at 300 K", "program": "The DFT code and BoltzTraP2 26.3.1", "known_error": "In our tests against HSE06 with spin–orbit coupling, r²SCAN's mean masses were 8% off for the electrons of 12 semiconductors and 13% off for the holes of nine, which were mostly too light."}, "notes": ["A carrier's mass is the harmonic mean over directions.", "The distance to the next band is the least at one k-point, among the states within 0.1 eV of the edge.", "Spin–orbit coupling on its heavy atoms can change the masses markedly.", "Coordinates of k are in the reciprocal axes of the conventional cell.", "The remaining notes are on the crystal's structure and ground state.", "The gap in r²SCAN is typically 20 to 30% too narrow, by our tests."], "caution": "The crystal's structure or ground state is in some doubt; see the notes after the results.", "structure": {"cell": {"a": 4.156, "b": 7.421, "c": 16.492}, "sites": [["Ac", "8f", 0, 0.1653, 0.0965], ["C", "4c", 0, 0.4304, 0.25], ["O", "4c", 0, 0.2582, 0.25], ["O", "8f", 0, 0.1654, 0.5571], ["O", "8f", 0, 0.4862, 0.6812]], "relaxed_in": "r²SCAN", "starting_structure": "a guess, made by putting other elements into another crystal's structure, and relaxing or resizing it with learned potentials"}, "values": {"electron_mass_mₑ": 0.53, "electron_masses_by_direction_mₑ": {"along b": 0.47, "along a": 0.51, "along c": 0.63}, "electron_density_of_states_mass_mₑ": 0.53, "effective_density_of_conduction_states_at_300_K_per_cm3": 9.7e+18, "conduction_bottom_at": "Γ", "distance_to_the_next_conduction_band_eV": 0.25, "hole_mass_mₑ": 1.8, "hole_masses_by_direction_mₑ": {"along b": 1.3, "along a": 1.5, "along c": 5.5}, "hole_density_of_states_mass_mₑ": 3.2, "effective_density_of_valence_states_at_300_K_per_cm3": 1.5e+20, "valence_top_at": "near k = (0.33, 1, 0)", "distance_to_the_next_valence_band_eV": 0.0}, "ground_state": {"method": "r²SCAN", "program": "dft", "energy_above_hull_meV_per_atom": 19, "magnetic_order": "none"}, "notes_on_the_results": {"notes": ["The remaining notes are on the crystal's structure and ground state.", "The crystal lies 19 meV per atom above another structure of this formula, one built by analogy with a form of La₂CO₅, in space group C2/c."]}, "run_times": {"this_property": ["r²SCAN single point with band energies, 5 runs (16 atoms, 40 k-points): from 16 s (bands at 118 k-points) to 41 s (bands at 320 k-points) on 16 vCPUs (Intel Xeon), summing to 2.2 min.", "r²SCAN single point with band energies, 2 runs (16 atoms, 40 k-points): 16 s (bands at 1 k-point) and 27 s (bands at 47 k-points) on 4 vCPUs (Intel Xeon).", "BoltzTraP2, band interpolation and Boltzmann transport (16 atoms, 5 bands, 378 irreducible k-points): 37 s on 4 vCPUs (AMD EPYC).", "Together these used 40 vCPU-minutes."]}}